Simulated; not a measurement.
{"series": "Ta at the grain boundaries of W (bcc)", "what_changes": "the boundary", "about": "These values are gathered from the members' own records, and the series may have further members that aren't given here. A pair of members is compared in the methods that have both. The methods disagree on it if two put it in opposite orders, each by more than any stated margin, and it's otherwise too close to tell if one is within that margin. Signs are counted likewise. A percentage is null where the mean size is within the margin. Agreement between methods doesn't show that they're right.", "quantities": [{"quantity": "segregation energy, in eV: the guest's lowest form at the boundary less its lowest in the bulk, so negative where it's bound", "methods_and_checks": ["r²SCAN relaxations, from a learned potential's search, with the other methods as single points on those structures, scaled to their own lattices. They're at 0 K, with one guest in a small periodic cell. In our tests on 14 cases in metals, twice the area moved the lowest segregation energy by 0.04 eV on average (6% of the mean size, and at most 0.20 eV), and the change in the work of separation by 0.05 eV on average (5% of the mean size, and at most 0.39 eV). Harder searches on other potentials found a form over 0.05 eV lower, in the bulk or at the boundary, in none of 40 random cases, and on the faces in 1 of 40. This sort missed its lab check, of segregation energies in metals. Differences between guests' enthalpies in one metal were off by 0.43 eV, or 139% of their measured size. The median of three of our higher-energy boundaries stood for a polycrystal. Ours is the lowest site's energy at 0 K, while a measurement is made hot, and averages over many sites."], "members": [{"member": "Σ3 (112)[1-10] symmetric tilt boundary", "r²SCAN": 0.02, "PBEsol": 0.04, "RPBE": 0.03}, {"member": "Σ5 (310)[001] symmetric tilt boundary", "r²SCAN": -0.12, "PBEsol": -0.12, "RPBE": -0.12}, {"member": "Σ3 (111)[1-10] symmetric tilt boundary", "r²SCAN": -0.22, "PBEsol": -0.14, "RPBE": -0.19}, {"member": "Σ9 (114)[1-10] symmetric tilt boundary", "r²SCAN": -0.67, "PBEsol": -0.62, "RPBE": -0.62}, {"member": "Σ5 (210)[001] symmetric tilt boundary", "r²SCAN": -0.34, "PBEsol": -0.28, "RPBE": -0.3}], "agreement": {"margin": 0.05, "all methods": {"on_each_member's_sign": {"agree": 4, "disagree": 0, "too_close_to_tell": 1}, "on_each_pair's_order": {"agree": 9, "disagree": 0, "too_close_to_tell": 1}}, "PBEsol against r²SCAN": {"on_each_member's_sign": {"agree": 4, "disagree": 0, "too_close_to_tell": 1}, "on_each_pair's_order": {"agree": 9, "disagree": 0, "too_close_to_tell": 1}, "mean_difference": 0.042, "mean_absolute_difference_as_percent_of_the_mean_size": 15.3, "mean_absolute_difference_in_changes_between_members_as_percent_of_their_mean_size": 12.5}, "RPBE against r²SCAN": {"on_each_member's_sign": {"agree": 4, "disagree": 0, "too_close_to_tell": 1}, "on_each_pair's_order": {"agree": 10, "disagree": 0}, "mean_difference": 0.026, "mean_absolute_difference_as_percent_of_the_mean_size": 9.5, "mean_absolute_difference_in_changes_between_members_as_percent_of_their_mean_size": 8.1}}}, {"quantity": "change in the ideal work of separation, in eV for each guest, when the boundary is parted into two free faces, with the guest in its lowest form on or just under either face", "methods_and_checks": ["r²SCAN relaxations, from a learned potential's search, with the other methods as single points on those structures, scaled to their own lattices. They're at 0 K, with one guest in a small periodic cell. In our tests on 14 cases in metals, twice the area moved the lowest segregation energy by 0.04 eV on average (6% of the mean size, and at most 0.20 eV), and the change in the work of separation by 0.05 eV on average (5% of the mean size, and at most 0.39 eV). Harder searches on other potentials found a form over 0.05 eV lower, in the bulk or at the boundary, in none of 40 random cases, and on the faces in 1 of 40. This sort passed its lab check, of the sign of a guest's effect on cohesion in metals. Most of those measurements are loose, and the size of the change is unchecked."], "members": [{"member": "Σ3 (112)[1-10] symmetric tilt boundary", "r²SCAN": -0.14, "PBEsol": -0.17, "RPBE": -0.12}, {"member": "Σ5 (310)[001] symmetric tilt boundary", "r²SCAN": -0.24, "PBEsol": -0.23, "RPBE": -0.19}, {"member": "Σ3 (111)[1-10] symmetric tilt boundary", "r²SCAN": 0.07, "PBEsol": 0.0, "RPBE": 0.08}, {"member": "Σ9 (114)[1-10] symmetric tilt boundary", "r²SCAN": 0.42, "PBEsol": 0.37, "RPBE": 0.4}, {"member": "Σ5 (210)[001] symmetric tilt boundary", "r²SCAN": 0.01, "PBEsol": -0.03, "RPBE": 0.03}], "agreement": {"margin": 0.05, "all methods": {"on_each_member's_sign": {"agree": 3, "disagree": 0, "too_close_to_tell": 2}, "on_each_pair's_order": {"agree": 9, "disagree": 0, "too_close_to_tell": 1}}, "PBEsol against r²SCAN": {"on_each_member's_sign": {"agree": 3, "disagree": 0, "too_close_to_tell": 2}, "on_each_pair's_order": {"agree": 9, "disagree": 0, "too_close_to_tell": 1}, "mean_difference": -0.036, "mean_absolute_difference_as_percent_of_the_mean_size": 22.7, "mean_absolute_difference_in_changes_between_members_as_percent_of_their_mean_size": 11.8}, "RPBE against r²SCAN": {"on_each_member's_sign": {"agree": 4, "disagree": 0, "too_close_to_tell": 1}, "on_each_pair's_order": {"agree": 9, "disagree": 0, "too_close_to_tell": 1}, "mean_difference": 0.016, "mean_absolute_difference_as_percent_of_the_mean_size": 13.6, "mean_absolute_difference_in_changes_between_members_as_percent_of_their_mean_size": 9.8}}}]}